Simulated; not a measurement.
{"property": "nucleation of a metal on a surface: a small cluster, flat against heaped", "metal": "Rh", "atoms": 4, "substrate": "Ag(111)", "series": ["Rh clusters on Ag(111), by the number of atoms", "Clusters of 4 atoms on Ag(111), by the metal", "Clusters of 4 Rh atoms, by the substrate"], "slab": "The slab was cut from the bulk crystal, and its lowest 32 atoms are held. Its cell has 64 atoms.", "method": "Plane-wave PAW DFT, with a dipole correction, a 3×3 k-mesh and 0.15 eV of Gaussian smearing, from which the energies are extrapolated to none. r²SCAN+rVV10 (cutoff 450 eV) chose the structures. RPBE (420 eV) and PBEsol (420 eV) relaxed those again wherever they give a value, with no wider search. Each of these has its own lattice constant. In the DFT code each final energy had a search for lower electronic states with collinear spins, which doesn't try every magnetic order. There is no spin–orbit, zero-point or thermal term, and no vibrations were calculated. The free atom is in each method's lowest state, which needn't be the real atom's.", "search": "The learned potentials PET-MAD-S v1.6.0 and PET-OMat-S v1.0.0 (with D3) relaxed 200 random, grown and altered starts, and any that split or came within 4.3 Å of its periodic image was dropped. r²SCAN+rVV10 at 450 eV on a 2×2 k-mesh shifted off Γ began to relax 13 of their low structures, and went on with 8, of which 3 had the full settings. A potential also chose some of the relaxations' steps, but every structure here ends on DFT's own forces (at most 0.06 eV/Å, or 0.08 in the other relaxed methods).", "definitions": "A cluster is heaped if an atom sits on top of others, or stands over 1.2 Å above one and clearly further from the slab, so an upright one counts. Any other is called flat, and can be tilted, puckered or even three-dimensional. Either may be a saddle. One under which a bond of the slab has parted counts apart, as reacted. Reactions, alloying and defects weren't searched for. But for their difference, the energies are of the lower of flat and heaped, and a positive binding is a gain.", "known_errors": "This method missed our own marks against measurements. In r²SCAN+rVV10, dimers' binding on metals had a median error of 47% (0.09 eV; always guessing the measured median gives 34%), too strong in 6 of 14, with the right sign in 10 of 11 changes over 0.1 eV. Lone atoms' binding, nearly all on metals, had a median error of 26% (0.53 eV; always guessing the measured median gives 15%), too strong in 21 of 26, with the right sign in 48 of 62 changes over 0.1 eV. Whether the flat cluster of six is the lower gave the observed wetting in 50 of 59 pairs, and wrongly said 'wets' in 9 and 'does not wet' in 0, while guessing that metals alone are wetted gets 50. No nitride, silica or passivated face was among these. A search of twice the effort from another seed, on 25 random pairs of this sort, ended over 0.1 eV lower for 8 of 129 structures and as much higher for 1 (by at most 1.2 eV, or 11% of that one's binding against free atoms). It found 6 forms that the first hadn't, and missed 3. With a denser mesh (and a metal one layer thicker) or a wider sheet, the binding per atom of 12 clusters of four against free atoms moved by at most 0.09 eV (2%). Heaped less flat moved by at most 0.11 eV (10% of its mean size), but for one case whose new search missed the lowest heap, by 2.0 eV.", "energies_eV": {"heaped less flat, for the whole cluster (positive if flat is lower)": {"r²SCAN+rVV10": 1.02, "RPBE": 0.71, "PBEsol": 0.94}, "binding per atom, against lone adatoms": {"r²SCAN+rVV10": 1.18, "RPBE": 1.12, "PBEsol": 1.31}, "binding of the last atom, against a lone adatom": {"r²SCAN+rVV10": 1.77, "RPBE": 1.66, "PBEsol": 1.93}, "energy per atom over the bulk metal": {"r²SCAN+rVV10": 1.83, "RPBE": 1.61, "PBEsol": 1.96}, "binding per atom, against free atoms": {"r²SCAN+rVV10": 3.96, "RPBE": 3.37, "PBEsol": 4.72}, "binding against two clusters, of 2 and 2 atoms": {"r²SCAN+rVV10": 2.02, "RPBE": 1.9, "PBEsol": 2.39}}, "agreement_on_the_sign": {"heaped less flat, for the whole cluster (positive if flat is lower)": "all 3 methods agree", "binding per atom, against lone adatoms": "all 3 methods agree"}, "changes_of_form": ["The methods' values for the heaped cluster are of unlike magnetic states, whose atoms' moments sum to 5.7 μB in r²SCAN+rVV10, 0.9 μB in RPBE and 0.8 μB in PBEsol."], "structures_in_r²SCAN+rVV10": {"surface_cell_ang": [[11.53, 0.0], [5.77, 9.99]], "flat": {"shape": "planar", "raised_atoms": 0, "distances_between_neighbours_ang": [2.41, 2.42, 2.44, 2.44], "each_atom's_nearest_in_the_slab_ang": ["Ag 2.66, Ag 2.77, Ag 2.87", "Ag 2.66, Ag 2.78, Ag 2.87", "Ag 2.67, Ag 2.78, Ag 2.88", "Ag 2.67, Ag 2.77, Ag 2.88"], "heights_over_the_clean_slab's_highest_atom_but_H_ang": [2.1, 2.11, 2.11, 2.1], "largest_move_of_a_slab_atom_but_H_ang": 0.25, "bader_charge_e": -0.2, "atoms'_Hirshfeld_moments_muB": [1.2, 1.2, 1.2, 1.2], "moment_of_the_cell_muB": 4.8, "work_function_eV": 4.41, "binding_within_the_cluster_lifted_off_and_frozen_eV": 8.83, "binding_of_that_frozen_cluster_to_the_slab_eV": 7.02, "distance_to_its_periodic_image_ang": 8.2, "atoms_from_its_middle_ang": ["Rh 1.67 -0.44 0.00", "Rh -0.45 -1.65 0.00", "Rh -1.66 0.44 0.00", "Rh 0.45 1.66 0.00"], "nearest_slab_atoms_ang": ["Ag 0.72 -1.27 -2.36", "Ag -0.74 1.28 -2.35", "Ag 2.21 1.28 -2.10", "Ag -2.23 -1.28 -2.11", "Ag 3.58 -1.23 -1.98", "Ag -0.74 -3.71 -1.98", "Ag 0.72 3.73 -1.98", "Ag -3.59 1.23 -1.98"]}, "heaped": {"shape": "three-dimensional", "raised_atoms": 1, "distances_between_neighbours_ang": [2.41, 2.41, 2.51, 2.51, 2.63, 2.85], "each_atom's_nearest_in_the_slab_ang": ["Ag 2.72, Ag 2.72, Ag 2.83", "Ag 2.69, Ag 2.74, Ag 2.74", "Ag 4.22", "Ag 2.69, Ag 2.74, Ag 2.74"], "heights_over_the_clean_slab's_highest_atom_but_H_ang": [2.1, 2.07, 4.0, 2.07], "largest_move_of_a_slab_atom_but_H_ang": 0.14, "bader_charge_e": -0.05, "atoms'_Hirshfeld_moments_muB": [1.4, 1.4, 1.6, 1.4], "moment_of_the_cell_muB": 5.8, "work_function_eV": 4.25, "binding_within_the_cluster_lifted_off_and_frozen_eV": 9.27, "binding_of_that_frozen_cluster_to_the_slab_eV": 5.56, "distance_to_its_periodic_image_ang": 8.7, "atoms_from_its_middle_ang": ["Rh -1.29 -0.74 -0.46", "Rh -0.21 1.52 -0.49", "Rh 0.29 0.17 1.44", "Rh 1.21 -0.95 -0.49"], "nearest_slab_atoms_ang": ["Ag -0.11 -1.81 -2.67", "Ag -1.62 0.81 -2.67", "Ag 1.41 0.81 -2.58", "Ag 2.83 -1.74 -2.55", "Ag -0.09 3.33 -2.55", "Ag -2.99 -1.73 -2.50"]}}, "lone_adatom": {"binding_against_the_free_atom_eV": {"r²SCAN+rVV10": 2.78, "RPBE": 2.25, "PBEsol": 3.4}, "in_r²SCAN+rVV10": {"each_atom's_nearest_in_the_slab_ang": ["Ag 2.63, Ag 2.64, Ag 2.64"], "heights_over_the_clean_slab's_highest_atom_but_H_ang": [1.96], "largest_move_of_a_slab_atom_but_H_ang": 0.08, "bader_charge_e": -0.04, "atoms'_Hirshfeld_moments_muB": [1.3], "moment_of_the_cell_muB": 1.3, "work_function_eV": 4.35}}, "free_atom's_unpaired_electrons": {"r²SCAN+rVV10": 3.0, "RPBE": 3.0, "PBEsol": 3.0}, "bulk_metal_cohesive_energy_eV": {"r²SCAN+rVV10": 5.79, "RPBE": 4.99, "PBEsol": 6.68}, "clean_slab_in_r²SCAN+rVV10": {"work_function_eV": 4.53}, "other_runs": "Those of the lone adatom, the clean slab and the other references are in this pair's record of two atoms, and each smaller cluster's in its own.", "run_times": ["search for a cluster's structures on the learned potential PET-MAD-S v1.6.0 (68 atoms): 285 s on 8 vCPUs (AMD EPYC).", "search for a cluster's structures on the learned potential PET-OMat-S v1.0.0 (68 atoms): 202 s on 8 vCPUs (AMD EPYC).", "r²SCAN+rVV10 points of a first look at a cluster (first steps chosen on PET-MAD-S v1.6.0, corrected to them), in the DFT code, 8 runs (68 atoms): 242 to 760 s each on 8 vCPUs (AMD EPYC, Intel Xeon).", "r²SCAN+rVV10 points of a first look at a cluster (first steps chosen on PET-OMat-S v1.0.0, corrected to them), in the DFT code, 5 runs (68 atoms): 236 to 1,512 s each on 8 vCPUs (AMD EPYC, Intel Xeon).", "r²SCAN+rVV10 points that relax a cluster (first steps chosen on PET-OMat-S v1.0.0, corrected to them), in the DFT code (68 atoms): 467 s on 8 vCPUs (AMD EPYC).", "r²SCAN+rVV10 points that relax a cluster, with the search for lower states (first steps chosen on PET-MAD-S v1.6.0, corrected to them), in the DFT code (68 atoms): 1,022 s on 16 vCPUs (Intel Xeon).", "r²SCAN+rVV10 points that relax a cluster, with the search for lower states (first steps chosen on PET-OMat-S v1.0.0, corrected to them), in the DFT code, 2 runs (68 atoms): 2,179 to 3,215 s each on 16 vCPUs (AMD EPYC, Intel Xeon).", "RPBE points that relax a cluster, with the search for lower states (first steps chosen on PET-MAD-S v1.6.0, corrected to them), in the DFT code (68 atoms): 853 s on 16 vCPUs (Intel Xeon).", "PBEsol points that relax a cluster, with the search for lower states (first steps chosen on PET-MAD-S v1.6.0, corrected to them), in the DFT code (68 atoms): 528 s on 16 vCPUs (AMD EPYC).", "r²SCAN+rVV10 single points of a cluster lifted off its slab, with the search for lower states, in the DFT code, 2 runs (4 atoms): 175 to 215 s each on 8 vCPUs (AMD EPYC).", "RPBE points that relax a cluster, with the search for lower states (first steps chosen on PET-OMat-S v1.0.0, corrected to them), in the DFT code (68 atoms): 952 s on 16 vCPUs (Intel Xeon).", "PBEsol points that relax a cluster, with the search for lower states (first steps chosen on PET-OMat-S v1.0.0, corrected to them), in the DFT code (68 atoms): 941 s on 16 vCPUs (Intel Xeon)."]}